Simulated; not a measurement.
{"formula": "Fr2NaRhF6", "space_group": "Fm-3m", "property": "effective masses", "method": {"name": "r²SCAN without spin–orbit coupling or phonons, as the bare bands' conductivity masses, averaged over each edge's carriers at 300 K", "program": "The DFT code and BoltzTraP2 26.3.1"}, "notes": ["The distance to the next band is the least at one k-point, among the states within 0.1 eV of the edge.", "Spin–orbit coupling on its heavy atoms can change the masses markedly.", "Spin–orbit coupling splits a degenerate valence top, and in our tests on nine cubic crystals made the holes' density-of-states mass 1.8 times lighter.", "Values are capped at 50 mₑ. A heavier mass is only rough, and the interpolation's noise can make it far too light.", "The remaining notes are on the crystal's structure and ground state.", "Nearly all the compounds of Fr from which the hull is built are copies of like elements' compounds, so a missing competing phase is likelier than usual.", "In our tests on compounds of Rh, Ir, Pd, Pt or Au with oxygen or a halogen, the gap in r²SCAN was typically 30 to 50% narrower than HSE06's, which may itself be too wide.", "With spin–orbit coupling a gap in r²SCAN is usually too narrow, so it needn't be nearer the real one than the gap without."], "caution": "Some of these results are doubtful; see the notes after them.", "structure": {"cell": {"a": 8.871}, "sites": [["Fr", "8c", 0.25, 0.25, 0.25], ["Na", "4a", 0, 0, 0], ["Rh", "4b", 0.5, 0.5, 0.5], ["F", "24e", 0.2738, 0, 0]], "relaxed_in": "r²SCAN", "starting_structure": "a guess, made by putting other elements into another crystal's structure, with its cell estimated from like compounds, by learned potentials and a fit to DFT's volumes"}, "values": {"electron_mass_mₑ": 2.6, "electron_density_of_states_mass_mₑ": 4.9, "effective_density_of_conduction_states_at_300_K_per_cm3": 2.7e+20, "conduction_bottom_at": "X", "distance_to_the_next_conduction_band_eV": 0.23, "hole_mass_mₑ": "over 50", "hole_density_of_states_mass_mₑ": "over 50", "valence_top_at": "X", "distance_to_the_next_valence_band_eV": 0.0}, "ground_state": {"method": "r²SCAN", "program": "dft", "energy_above_hull_meV_per_atom": 0, "magnetic_order": "none"}, "notes_on_the_results": {"notes": ["Holes, whose edge lies at X: 51 mₑ in all directions. Their density-of-states mass, with all bands and valleys, is 64 mₑ. Two bands meet at the edge, to within 5 meV.", "HSE06 puts the valence top at Γ, so the holes' masses may differ from these.", "The gap of these bands, 2.51 eV, is well under HSE06's with spin–orbit coupling, 4.27, but HSE06 can overstate the gaps of such compounds, so either may be the nearer."], "on_the_method": {"known_error": "We have no test on bands as narrow as its holes', whose masses depend strongly on the functional, and whose real carriers often hop as small polarons."}}, "run_times": {"this_property": ["r²SCAN single point with band energies, 4 runs (10 atoms, 4×4×4 k-mesh): from 4 s (bands at 20 k-points) to 11 s (bands at 1 k-point) on 4 vCPUs, summing to 28 s.", "r²SCAN single point with band energies, 2 runs (10 atoms, 4×4×4 k-mesh, bands at 320 k-points): 10 s each on 16 vCPUs (AMD EPYC).", "BoltzTraP2, band interpolation and Boltzmann transport (10 atoms, 5 bands, 92 irreducible k-points): 6 s on 4 vCPUs (AMD EPYC).", "Together these used 7.6 vCPU-minutes."]}}